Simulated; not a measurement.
{"capacitor": "A film of polar (Pca2₁) Hf₀.₅Zr₀.₅O₂ (001), 8 cation planes thick, at the polar bulk's lattice, between O-ended RuO₂(100) electrodes, polarised upwards, with one O vacancy in the outermost layer at the bottom face", "model": "It's a periodic stack at 0 K, which starts as one domain with abrupt, coherent interfaces, though the search may move their outermost anions. One slab of the electrode joins the film's top to the next image's bottom, which shorts the capacitor. The cell's area is 79.2 Å², each plane has 6 of the film's cations, and the electrodes are strained onto it. The alloy is one ordered arrangement, with the same composition in every layer, so its gap can differ from a random alloy's. Unless a change is named, the film starts stoichiometric, with each face ending in half of a plane of O, one for each outermost cation. Polarisation is counted from the cubic fluorite's, with every O kept between its two planes of cations.", "method": "Plane-wave PAW DFT in VASP 6.6.1 at 520 eV, with 2 irreducible k-points, Gaussian smearing of 0.15 eV and no spin. For each face the learned potential PET-MAD proposed structures, from a basin-hopping search of the registry and the outermost atoms' places, at one orientation of the electrode. Where it found several low ones, they were ranked by three DFT steps each, in a film of 6 cation planes whose middle was held as in the bulk. The whole stack's atoms and its third cell vector were then relaxed in r²SCAN+rVV10, with PET-MAD proposing the steps. Every other method is a single point on that structure. In that relaxed stack PET-MAD tried 18 anions to take. After three DFT steps its best starts had 0.12 eV, 0.00 eV, 1.06 eV (from the unrelaxed site), 0.00 eV, 0.11 eV and 0.00 eV (from the unrelaxed site) over the one that was relaxed in r²SCAN+rVV10, as a neutral cell. We tried no start in which one of the electrode's own O refills the site. That could be far lower, so the vacancy may be only metastable. The defect repeats every 79 Å² (1.3×10¹⁴ cm⁻²), with its nearest image 5.2 Å away. A defect can trade electrons with the electrodes, and a charged one is then a sheet of charge, which can cost more than a dilute one would. The O goes to O₂ at 0 K, with no zero-point energy or correction of the molecule's binding. Where atoms took each other's sites, the defect is given where it ended. The emptied site is carried with the cation planes beside it. The bands' shifts are those of the electrostatic potential at the cations. A barrier is the distance from the Fermi level to the film's band edge, extrapolated to its outermost cations along the straight line of the electrostatic potential at its middle's atoms, whose slope is the field. In a polar (001) fluorite that line is fitted with a tail from each face, which falls to 31% a plane, so its field is the one that the middle would have without the faces' distortions. r²SCAN+rVV10's edges are those of a crystal that repeats the film's middle, on a Γ-centred mesh and without spin–orbit coupling. A layer's offset is null where it lacks a fifth or more of the bulk's anions. The outermost layer has the O on both sides of the outermost cations.", "known_errors": "These energies have no measured values to be checked against. Faces of nearly the same energy can have very different barriers, and the search can miss a lower one. Between HfO₂, Hf₀.₅Zr₀.₅O₂ and ZrO₂ on one electrode, beyond the usual shift between those films, 30% of the barriers differed by over 0.25 eV (14% of their mean), and the worst by 2.5 eV, which can reverse the change on switching. So such a difference may come from the face that was found, and not from the film or electrode.", "numerical_checks": "The relaxation took 5 DFT points, and left a largest force of 0.033 eV/Å. A single point with spin ended with moments of up to 1.28 µB, on Ru, and an energy 1.259 eV a cell lower.", "doubts": ["In the capacitor that it's compared with, spin moves r²SCAN+rVV10's barriers by up to 0.140 eV (3.0% of its gap), and the voltage across the film from -1.591 to -1.704 V (by 7%)."], "the_film's_bulk": {"lattice": "stress-free", "atoms_in_its_cell": 12, "that_cell's_r²SCAN+rVV10_edges_A": [5.245, 5.035, 5.057], "angles_deg": [90.0, 90.0, 90.0], "gaps_eV": {"r²SCAN+rVV10": 4.59, "PBEsol": 4.03, "LDA": 3.97, "RPBE": 4.14, "TASK": 5.33, "HSE06": 5.75}, "the_polar_phase's_r²SCAN+rVV10_polarisation_across_the_film_uC_per_cm2": 54.7, "its_PBEsol_optical_permittivity": 5.22}, "the_electrodes": {"crystal": "rutile RuO₂", "face": "O-ended RuO₂(100)", "r²SCAN+rVV10_bulk_a_b_c_A": [4.474, 4.474, 3.113], "principal_strains_to_fit_the_film_percent": [-1.3, -4.0], "atomic_planes": 15, "atoms_in_its_first_plane": {"O": 6}}, "energy_to_make_it_eV": {"r²SCAN+rVV10": 1.82, "PBEsol": 1.88, "LDA": 2.36, "RPBE": 1.16, "the_methods_agree_in_sign": "yes", "PBEsol_on_a_finer_k-mesh": 1.88, "r²SCAN+rVV10_with_spin": 2.11}, "without_the_defect": {"outcome": "It stays polar, with 64% of the bulk's polarisation across its middle, though at a face it became distorted.", "r²SCAN+rVV10_barriers_at_the_bottom_and_top_eV": {"for_electrons": [3.73, 2.14], "for_holes": [0.85, 2.44]}, "r²SCAN+rVV10_upward_field_MV_per_cm": -9.0}, "r²SCAN+rVV10_surroundings": {"the_emptied_site": {"height_above_the_bottom_cation_plane_A": -1.51, "its_nearest_atoms_before_A": "Ru 1.85; Zr 2.00; O 2.62; O 2.64; O 2.65; O 2.66; O 2.68; O 2.70", "and_after_A": "Ru 1.97; Zr 2.13; O 2.39; O 2.57; O 2.60; O 2.63; O 2.64; O 2.69"}, "electrons_that_the_electrode's_own_atoms_gain_at_the_bottom_and_top_by_Bader": [0.65, 0.08], "cation_planes_from_the_bottom": {"height_A": [0.0, 2.48, 5.08, 7.61, 10.16, 12.69, 15.25, 17.71], "cations'_offset_above_their_layer's_anions_A": [null, 0.13, 0.21, 0.21, 0.21, 0.21, 0.2, null], "that_offset_in_the_bulk_A": [0.29, 0.29, 0.29, 0.29, 0.29, 0.29, 0.29, 0.29], "states_at_the_Fermi_level_per_eV_and_cation": [0.037, 0.0018, 0.00022, 1.6e-05, 1.4e-05, 0.00016, 0.0025, 0.05], "cations'_mean_Bader_charge_e": [2.64, 2.67, 2.67, 2.67, 2.67, 2.67, 2.66, 2.62], "that_offset_without_the_defect_A": [null, 0.11, 0.19, 0.19, 0.2, 0.19, 0.18, null], "the_defect's_shift_of_the_bands_against_the_Fermi_level_eV": [-0.24, -0.23, -0.21, -0.18, -0.15, -0.11, -0.07, -0.04]}}, "r²SCAN+rVV10_structure": {"formula": "O155Hf24Zr24Ru30", "cell_A": [[5.245, 0.0, 0.0], [0.005, 15.105, 0.0], [-1.83, 1.134, 32.205]], "only_these_atoms_are_printed": "those within 4.5 Å of the defect", "the_emptied_site_x_y_z_A": [2.37, 1.34, -1.51], "atoms_x_y_z_A": "O 2.16 1.44 -5.91; Ru 3.80 0.76 -5.10; Ru 2.05 3.19 -4.97; O 0.11 15.04 -4.28; O 3.69 2.48 -4.09; O 1.86 4.92 -4.05; O 2.84 15.10 -3.66; O 1.07 2.32 -3.54; Ru 1.20 0.42 -2.81; Ru 2.64 13.39 -2.75; Ru 4.78 3.08 -2.62; O 4.99 1.25 -1.78; O 1.05 14.04 -1.60; O 3.29 3.92 -1.49; O 3.62 14.09 -1.15; O 0.70 3.67 -1.13; Hf 5.05 15.08 -0.05; Zr 2.37 2.79 0.04; Zr 2.79 12.65 0.05; O 3.37 1.08 0.64; O 0.81 1.52 0.85; O 1.44 13.94 1.05; O 4.02 3.68 1.15; O 1.41 3.99 1.33; O 4.12 13.79 1.33; Zr 2.62 0.03 2.43"}, "notes_on_the_results": {"doubts": ["Spin moves one of its differences of energy by 0.29 eV a cell (by 16%), as is shown beside it."]}, "run_times": ["r²SCAN+rVV10 relaxation of the film's bulk crystal in VASP (12 atoms): 974 s on 32 vCPUs (AMD EPYC).", "r²SCAN+rVV10, PBEsol, LDA, RPBE, TASK band edges of the film's bulk crystal in VASP (12 atoms): 110 s on 32 vCPUs (AMD EPYC).", "HSE06 band edges of the film's bulk crystal in VASP (12 atoms): 2,856 s on 32 vCPUs (AMD EPYC).", "r²SCAN+rVV10 Berry phases and PBEsol optical permittivity of the film's bulk crystal in VASP (12 atoms): 1,084 s on 32 vCPUs (AMD EPYC).", "r²SCAN+rVV10 relaxation of an electrode's bulk crystal in VASP (6 atoms): 665 s on 16 vCPUs (AMD EPYC).", "r²SCAN+rVV10 relaxation and single points of a molecule in VASP (2 atoms): 313 s on 16 vCPUs (AMD EPYC).", "search for an interface's structure with the learned potential PET-MAD, 2 runs (162 atoms): 1,015 to 1,305 s each on 32 vCPUs (AMD EPYC).", "first relaxation of a capacitor with the learned potential PET-MAD, 8 runs (198 to 234 atoms): 19 to 27 s each on 8 vCPUs (AMD EPYC, Intel Xeon).", "r²SCAN+rVV10 relaxation of a capacitor in VASP, with steps from PET-MAD, 16 runs (198 to 234 atoms): 2,489 to 11,093 s each on 32 vCPUs (AMD EPYC, Intel Xeon).", "search for a defect's site with the learned potential PET-MAD, 3 runs (234 atoms): 139 to 231 s each on 32 vCPUs (AMD EPYC, Intel Xeon).", "r²SCAN+rVV10 single point of a capacitor in VASP, with Bader charges by critic2, 2 runs (233 to 234 atoms): 1,992 to 2,506 s each on 32 vCPUs (AMD EPYC, Intel Xeon).", "PBEsol, LDA, RPBE single points of a capacitor in VASP, 2 runs (233 to 234 atoms): 1,824 to 2,495 s each on 32 vCPUs (Intel Xeon).", "PBEsol single point of a capacitor in VASP, 2 runs (233 to 234 atoms): 1,862 to 3,593 s each on 32 vCPUs (AMD EPYC, Intel Xeon).", "r²SCAN+rVV10 single point of a capacitor with spin in VASP, 2 runs (233 to 234 atoms): 3,463 to 4,311 s each on 32 vCPUs (AMD EPYC, Intel Xeon).", "TASK single point of a capacitor in VASP (234 atoms): 2,730 s on 32 vCPUs (AMD EPYC).", "r²SCAN+rVV10 band edges and Berry phase of a crystal that repeats the film's middle in VASP (12 atoms): 71 s on 32 vCPUs (Intel Xeon)."]}